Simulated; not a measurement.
{"material": "Pnma Cd₂GeAs₄(100) on Fm-3m CaF₂(111)", "family": "junctions of semiconductors and insulators", "design": {"substrate": "CaF2", "film": "Cd2GeAs4", "fit": 1}, "method": "One abrupt interface between two stoichiometric slabs in vacuum, at 0 K, with the film strained to the substrate. Indices are on the axes of each space group's standard setting. Each crystal was relaxed beforehand in r²SCAN+rVV10 in VASP. The learned potential PET-MAD ranked its faces and endings, and with D3 chose the arrangement, and but for magnetic metals and some other magnets set the film's thinning and inner displacements and each slab's far face, which DFT holds as they are. r²SCAN+rVV10 in our DFT code (PAW, 480 eV, dipole correction) relaxed up to 6 Å on each side of the interface, and the same atoms of each slab alone, for up to three pairs of endings. The values are those of the pair with the highest work of separation less the cost of its two cuts, which is the potential's less what the bare slabs gain in DFT. Band edges are those of the unstrained bulk crystals in HSE06, plus any spin–orbit shift, lined up by the atoms' potentials in each slab's middle, and followed to the interface along any field there. The spin–orbit shifts of Cd₂GeAs₄ are from r²SCAN in VASP.", "check_against_measurements": {"summary": "The valence offsets were compared with published measurements on 103 pairs, whatever face was measured, and the conduction offsets on 40, many of them derived from measured gaps. They were 0.91 and 0.93 eV off (root mean square). Half of the valence offsets were within 0.38 eV, but 19 missed by over 1 eV, and the worst by 3.9 eV. Sorted afterwards, those with a face that is said to be made neutral by a partly filled plane, or with a warning of a field, did no better than predicting no change, and those with a gap of over 6 eV were about 1.2 eV off. The work and the dipole are unchecked. About a fifth of the library was added after this comparison: most of its magnets, ordered alloys and semimetals, every crystal of over 24 atoms, and those with Pr, Nd or a noble gas.", "properties": {"valence offset": {"bar": "missed, with a mean error in a change of 0.92 eV, against a bar of 0.35 and 1.76 for predicting no change", "least_change_taken_as_resolved": "0.95 eV"}, "conduction offset": {"bar": "missed, with a mean error in a change of 0.70 eV, against a bar of 0.35 and 1.42 for predicting no change", "least_change_taken_as_resolved": "0.95 eV"}}}, "known_limit": "Our DFT code often warns that a k-mesh, which is shifted off Γ, lacks the crystal's symmetry. For 107 bulk crystals with that warning, the HSE06 gaps were within 0.1 eV of VASP's. Its effect on the slabs is untested.", "warnings": ["Only those faces of Cd₂GeAs₄ that have small cells were tried, so it may have one of lower energy.", "Nothing tests how far the two crystals would react in time, or whether this interface could be grown. Other faces, endings or oxygen contents can give very different values."], "caution": "Some of these results are doubtful; see the notes after them.", "substrate": {"formula": "CaF2", "space_group": "Fm-3m", "lattice_lengths_A": [5.427, 5.427, 5.427], "face": "(111)", "cells_in_the_ending": 1, "outer_planes_before_relaxing": "F, Ca at 0.8 Å, F at 1.6 Å", "on_the_relaxed_bare_face": "each element's outermost atom lies at a depth of 0.0 Å for F and 0.8 Å for Ca", "hse06_gap_eV": 9.49, "r2scan_rvv10_gap_without_spin_orbit_coupling_eV": 7.94, "spin_orbit_coupling_included": false, "bare_ionisation_energy_eV": 9.65, "bare_electron_affinity_eV": 0.16}, "film": {"formula": "Cd2GeAs4", "space_group": "Pnma", "lattice_lengths_A": [7.23, 7.416, 12.73], "face": "(100)", "cells_in_the_ending": 1, "outer_planes_before_relaxing": "Cd₂GeAs₂, As₂ at 0.5 Å, GeAs₂ at 1.2 Å, Cd₂As₂ at 1.5 Å", "on_the_relaxed_bare_face": "each element's outermost atom lies at a depth of 0.0 Å for Ge, 0.0 Å for As and 1.0 Å for Cd", "note": "The lattice lengths are the unstrained crystal's, and the bare levels the strained film's.", "hse06_gap_eV": 0.73, "r2scan_rvv10_gap_without_spin_orbit_coupling_eV": 0.57, "spin_orbit_coupling_included": true, "bare_ionisation_energy_eV": 4.99, "bare_electron_affinity_eV": 4.26}, "fit": "1 cell of Cd₂GeAs₄(100) on 8 of CaF₂(111), with [010] along [10-1], in 102.0 Å² and 242 atoms; the film is strained by +4.4% and +3.5% in the plane and −2.7% along its normal", "values": {"valence_offset_eV": 4.62, "conduction_offset_eV": -4.14, "work_of_separation_J_per_m2": 0.3, "shortest_distance_across_A": 3.12, "interface_dipole_eV": -0.04, "alignment": "straddling (type I), with the lower conduction edge in Cd₂GeAs₄ and the higher valence edge in Cd₂GeAs₄"}, "standard_errors": {}, "definitions": {"valence_offset_eV": "The film's valence edge less the substrate's.", "conduction_offset_eV": "The film's conduction edge less the substrate's.", "work_of_separation_J_per_m2": "The energy to part the interface into two relaxed slabs, with the film still strained.", "shortest_distance_across_A": "The shortest distance between an atom of the substrate and one of the film.", "interface_dipole_eV": "How far joining raises the film's levels against the substrate's, from where a common vacuum level puts them."}, "search": ["the learned potential PET-MAD, with D3's dispersion, relaxed 32 placings, and has a work of separation of 0.39 J/m² for this one", "CaF₂ ends, before relaxing and in one cell of its face, in F, Ca at 0.8 Å, F at 1.6 Å", "Cd₂GeAs₄ ends, before relaxing and in one cell of its face, in Cd₂GeAs₂, As₂ at 0.5 Å, GeAs₂ at 1.2 Å, Cd₂As₂ at 1.5 Å"], "other_endings": [], "bonding": "shortest distance across 3.12 Å (As–Ca, the film's atom first); contacts within 1.17 times their covalent radii and 0.7 Å of both atoms' shortest: As–Ca 2.9 per nm² at 3.12–3.29 Å, Ge–Ca 1.0 per nm² at 3.14 Å", "structure": {"cell_A": [[7.675, 0.0, 0.0], [0.0, 13.293, 0.0], [0.0, 0.0, 56.0]], "symbols": "F Ca F F Ca F F Ca F F Ca F F Ca F F Ca F F Ca F F Ca F F Ca F F Ca F F Ca F F Ca F F Ca F F Ca F F Ca F F Ca F F Ca F F Ca F F Ca F F Ca F F Ca F F Ca F F Ca F F Ca F F Ca F F Ca F F Ca F F Ca F F Ca F F Ca F F Ca F F Ca F F Ca F F Ca F F Ca F F Ca F F Ca F F Ca F F Ca F F Ca F F Ca F F Ca F F Ca F F Ca F F Ca F F Ca F F Ca F F Ca F As As Cd Cd Ge As As As As Ge Cd Cd As As As As Cd Cd Ge As As As As Ge Cd Cd As As As As Cd Cd Ge As As As As Ge Cd Cd As As As As Cd Cd Ge As As As As Ge Cd Cd As As As As Cd Cd Ge As As As As Ge Cd Cd As As As As Cd Cd Ge As As As As Ge Cd Cd As As As As Cd Cd Ge As As As As Ge Cd Cd As As", "substrate_atoms": 144, "positions_from_the_learned_potential_A": [[0.0, 0.0, 6.91], [1.92, 1.11, 7.72], [0.0, 2.22, 8.51], [1.92, 1.11, 10.05], [7.67, 2.21, 10.83], [0.0, 13.29, 11.62], [0.0, 2.22, 13.19], [0.0, 0.0, 13.98], [1.92, 1.11, 14.76], [0.0, 0.0, 16.33], [1.92, 1.11, 17.11], [0.0, 2.22, 17.89], [1.93, 1.11, 19.49], [0.01, 2.2, 20.25], [0.03, 13.29, 21.07], [0.02, 2.1, 22.82], [0.08, 13.16, 23.37], [2.09, 0.54, 24.69], [3.84, 0.0, 6.91], [5.76, 1.11, 7.72], [3.84, 2.22, 8.51], [5.76, 1.11, 10.05], [3.83, 2.21, 10.83], [3.84, 13.29, 11.62], [3.84, 2.22, 13.19], [3.84, -0.0, 13.98], [5.76, 1.11, 14.76], [3.84, -0.0, 16.33], [5.76, 1.11, 17.11], [3.84, 2.22, 17.89], [5.77, 1.11, 19.49], [3.85, 2.2, 20.25], [3.87, 0.0, 21.07], [3.87, 2.1, 22.83], [3.92, 13.16, 23.38], [5.95, 0.47, 24.72], [1.92, 3.33, 6.91], [3.84, 4.43, 7.72], [1.92, 5.54, 8.51], [3.84, 4.43, 10.05], [1.92, 5.54, 10.83], [1.92, 3.32, 11.62], [1.92, 5.54, 13.19], [1.92, 3.32, 13.98], [3.84, 4.43, 14.76], [1.92, 3.32, 16.33], [3.84, 4.43, 17.11], [1.92, 5.54, 17.89], [3.83, 4.41, 19.51], [1.91, 5.56, 20.24], [1.93, 3.28, 21.11], [1.88, 5.6, 22.58], [1.9, 3.45, 23.38], [3.81, 4.5, 24.08], [0.0, 6.65, 6.91], [1.92, 7.75, 7.72], [0.0, 8.86, 8.51], [1.92, 7.75, 10.05], [7.67, 8.86, 10.83], [0.0, 6.64, 11.62], [0.0, 8.86, 13.19], [0.0, 6.65, 13.98], [1.92, 7.75, 14.76], [0.0, 6.65, 16.33], [1.92, 7.75, 17.11], [0.0, 8.86, 17.89], [1.91, 7.76, 19.47], [7.67, 8.86, 20.21], [7.66, 6.67, 21.04], [7.65, 8.91, 22.57], [7.63, 6.71, 23.4], [1.86, 7.84, 24.15], [5.76, 3.33, 6.91], [0.0, 4.43, 7.72], [5.76, 5.54, 8.51], [0.0, 4.43, 10.05], [5.75, 5.54, 10.83], [5.76, 3.32, 11.62], [5.76, 5.54, 13.19], [5.76, 3.32, 13.98], [0.0, 4.43, 14.76], [5.76, 3.32, 16.33], [0.0, 4.43, 17.11], [5.76, 5.54, 17.89], [7.67, 4.41, 19.51], [5.74, 5.56, 20.23], [5.76, 3.29, 21.11], [5.72, 5.61, 22.57], [5.74, 3.46, 23.36], [7.62, 4.49, 24.07], [3.84, 6.65, 6.91], [5.76, 7.75, 7.72], [3.84, 8.86, 8.51], [5.76, 7.75, 10.05], [3.83, 8.86, 10.83], [3.84, 6.64, 11.62], [3.84, 8.86, 13.19], [3.84, 6.65, 13.98], [5.76, 7.75, 14.76], [3.84, 6.65, 16.33], [5.76, 7.75, 17.11], [3.84, 8.86, 17.89], [5.75, 7.76, 19.47], [3.83, 8.86, 20.22], [3.81, 6.67, 21.04], [3.82, 8.92, 22.57], [3.79, 6.71, 23.39], [5.7, 7.83, 24.18], [1.92, 9.97, 6.91], [3.84, 11.08, 7.72], [1.92, 12.19, 8.51], [3.84, 11.08, 10.05], [1.92, 12.18, 10.83], [1.92, 9.97, 11.62], [1.92, 12.19, 13.19], [1.92, 9.97, 13.98], [3.84, 11.08, 14.76], [1.92, 9.97, 16.33], [3.84, 11.08, 17.11], [1.92, 12.19, 17.89], [3.84, 11.09, 19.47], [1.94, 12.18, 20.21], [1.91, 9.98, 21.03], [1.98, 12.15, 22.58], [1.91, 9.96, 23.34], [3.87, 11.05, 24.32], [5.76, 9.97, 6.91], [0.0, 11.08, 7.72], [5.76, 12.19, 8.51], [0.0, 11.08, 10.05], [5.75, 12.18, 10.83], [5.76, 9.97, 11.62], [5.76, 12.19, 13.19], [5.76, 9.97, 13.98], [0.0, 11.08, 14.76], [5.76, 9.97, 16.33], [0.0, 11.08, 17.11], [5.76, 12.19, 17.89], [0.01, 11.09, 19.47], [5.77, 12.18, 20.21], [5.75, 9.97, 21.02], [5.81, 12.15, 22.57], [5.75, 9.95, 23.34], [0.02, 11.04, 24.29], [1.41, 5.43, 48.9], [1.41, 11.35, 49.09], [7.51, 9.33, 48.2], [2.98, 9.33, 48.2], [5.25, 5.42, 48.83], [3.38, 2.04, 48.55], [7.12, 2.04, 48.55], [3.26, 6.65, 47.82], [7.24, 6.65, 47.82], [1.41, 3.25, 47.62], [7.29, 12.73, 47.59], [3.2, 12.72, 47.59], [5.25, 10.63, 47.54], [5.25, 3.18, 47.48], [1.42, 9.93, 45.41], [1.41, 3.88, 45.25], [7.32, 6.06, 45.23], [3.17, 6.06, 45.23], [5.25, 9.98, 45.21], [3.4, 13.28, 44.94], [7.1, 13.29, 44.94], [3.25, 8.7, 44.35], [7.26, 8.71, 44.35], [1.41, 12.05, 44.08], [7.02, 2.62, 44.03], [3.48, 2.63, 44.04], [5.25, 4.8, 44.04], [5.25, 12.05, 43.83], [1.41, 5.4, 41.94], [1.41, 11.44, 41.73], [7.31, 9.27, 41.72], [3.19, 9.27, 41.72], [5.25, 5.41, 41.68], [3.42, 2.06, 41.42], [7.08, 2.05, 41.42], [3.24, 6.65, 40.83], [7.25, 6.65, 40.83], [1.41, 3.3, 40.56], [7.03, 12.73, 40.52], [3.48, 12.73, 40.52], [5.25, 10.56, 40.52], [5.25, 3.3, 40.31], [1.42, 9.95, 38.43], [1.41, 3.91, 38.21], [7.32, 6.09, 38.2], [3.18, 6.08, 38.21], [5.25, 9.94, 38.17], [3.42, 0.01, 37.9], [7.08, 0.01, 37.9], [3.25, 8.7, 37.32], [7.26, 8.71, 37.32], [1.41, 12.05, 37.05], [7.02, 2.62, 37.0], [3.48, 2.63, 37.01], [5.25, 4.8, 37.01], [5.25, 12.05, 36.8], [1.41, 5.4, 34.9], [1.41, 11.44, 34.69], [7.31, 9.27, 34.69], [3.19, 9.27, 34.69], [5.25, 5.41, 34.65], [3.42, 2.06, 34.39], [7.08, 2.05, 34.38], [3.24, 6.65, 33.8], [7.25, 6.65, 33.79], [1.41, 3.3, 33.53], [7.03, 12.73, 33.49], [3.48, 12.73, 33.49], [5.25, 10.56, 33.49], [5.25, 3.3, 33.27], [1.42, 9.95, 31.39], [1.41, 3.91, 31.18], [7.32, 6.09, 31.17], [3.18, 6.08, 31.18], [5.25, 9.94, 31.14], [3.42, 0.01, 30.87], [7.08, 0.01, 30.87], [3.25, 8.73, 30.3], [7.24, 8.73, 30.3], [1.41, 12.02, 29.99], [6.97, 2.7, 30.06], [3.53, 2.71, 30.09], [5.28, 4.96, 29.96], [5.24, 12.02, 29.89], [1.6, 5.89, 27.9], [1.31, 11.44, 27.61], [7.1, 9.39, 27.7], [3.24, 9.4, 27.7], [5.41, 5.75, 27.62], [3.51, 2.49, 27.49], [7.41, 2.49, 27.49], [3.48, 6.95, 26.65], [7.38, 6.94, 26.67], [1.65, 3.81, 26.46], [6.97, 0.0, 26.81], [3.03, 0.01, 26.81], [5.14, 11.5, 27.54], [5.47, 3.54, 26.44]], "relaxed_positions_A": [[0.0, 0.0, 6.91], [1.92, 1.11, 7.72], [0.0, 2.22, 8.51], [1.92, 1.11, 10.05], [7.67, 2.21, 10.83], [0.0, 13.29, 11.62], [0.0, 2.22, 13.19], [0.0, 0.0, 13.98], [1.92, 1.11, 14.76], [0.0, 0.0, 16.33], [1.92, 1.11, 17.11], [0.0, 2.22, 17.89], [1.91, 1.11, 19.45], [-0.01, 2.23, 20.23], [-0.01, 13.28, 21.0], [-0.01, 2.17, 22.56], [-0.01, 13.29, 23.32], [1.91, 1.03, 24.21], [3.84, 0.0, 6.91], [5.76, 1.11, 7.72], [3.84, 2.22, 8.51], [5.76, 1.11, 10.05], [3.83, 2.21, 10.83], [3.84, 13.29, 11.62], [3.84, 2.22, 13.19], [3.84, 0.0, 13.98], [5.76, 1.11, 14.76], [3.84, 0.0, 16.33], [5.76, 1.11, 17.11], [3.84, 2.22, 17.89], [5.75, 1.11, 19.46], [3.83, 2.23, 20.23], [3.83, -0.01, 21.0], [3.82, 2.17, 22.56], [3.83, 13.29, 23.31], [5.75, 1.02, 24.19], [1.92, 3.33, 6.91], [3.84, 4.43, 7.72], [1.92, 5.54, 8.51], [3.84, 4.43, 10.05], [1.92, 5.54, 10.83], [1.92, 3.32, 11.62], [1.92, 5.54, 13.19], [1.92, 3.32, 13.98], [3.84, 4.43, 14.76], [1.92, 3.32, 16.33], [3.84, 4.43, 17.11], [1.92, 5.54, 17.89], [3.83, 4.44, 19.46], [1.91, 5.56, 20.25], [1.91, 3.33, 21.01], [1.9, 5.58, 22.57], [1.9, 3.34, 23.33], [3.83, 4.43, 24.01], [0.0, 6.65, 6.91], [1.92, 7.75, 7.72], [0.0, 8.86, 8.51], [1.92, 7.75, 10.05], [7.67, 8.86, 10.83], [0.0, 6.64, 11.62], [0.0, 8.86, 13.19], [0.0, 6.65, 13.98], [1.92, 7.75, 14.76], [0.0, 6.65, 16.33], [1.92, 7.75, 17.11], [0.0, 8.86, 17.89], [1.91, 7.77, 19.45], [7.67, 8.87, 20.24], [7.67, 6.68, 21.03], [7.65, 8.94, 22.59], [7.66, 6.67, 23.39], [1.89, 7.84, 24.12], [5.76, 3.33, 6.91], [0.0, 4.43, 7.72], [5.76, 5.54, 8.51], [0.0, 4.43, 10.05], [5.75, 5.54, 10.83], [5.76, 3.32, 11.62], [5.76, 5.54, 13.19], [5.76, 3.32, 13.98], [0.0, 4.43, 14.76], [5.76, 3.32, 16.33], [0.0, 4.43, 17.11], [5.76, 5.54, 17.89], [7.67, 4.44, 19.46], [5.75, 5.56, 20.25], [5.75, 3.33, 21.01], [5.74, 5.6, 22.56], [5.74, 3.33, 23.32], [7.63, 4.43, 24.0], [3.84, 6.65, 6.91], [5.76, 7.75, 7.72], [3.84, 8.86, 8.51], [5.76, 7.75, 10.05], [3.83, 8.86, 10.83], [3.84, 6.64, 11.62], [3.84, 8.86, 13.19], [3.84, 6.65, 13.98], [5.76, 7.75, 14.76], [3.84, 6.65, 16.33], [5.76, 7.75, 17.11], [3.84, 8.86, 17.89], [5.75, 7.76, 19.45], [3.83, 8.87, 20.24], [3.82, 6.68, 21.03], [3.82, 8.94, 22.59], [3.82, 6.67, 23.39], [5.73, 7.83, 24.15], [1.92, 9.97, 6.91], [3.84, 11.08, 7.72], [1.92, 12.19, 8.51], [3.84, 11.08, 10.05], [1.92, 12.18, 10.83], [1.92, 9.97, 11.62], [1.92, 12.19, 13.19], [1.92, 9.97, 13.98], [3.84, 11.08, 14.76], [1.92, 9.97, 16.33], [3.84, 11.08, 17.11], [1.92, 12.19, 17.89], [3.83, 11.08, 19.45], [1.91, 12.18, 20.22], [1.91, 9.98, 21.03], [1.91, 12.18, 22.56], [1.9, 10.0, 23.37], [3.83, 11.15, 24.28], [5.76, 9.97, 6.91], [0.0, 11.08, 7.72], [5.76, 12.19, 8.51], [0.0, 11.08, 10.05], [5.75, 12.18, 10.83], [5.76, 9.97, 11.62], [5.76, 12.19, 13.19], [5.76, 9.97, 13.98], [0.0, 11.08, 14.76], [5.76, 9.97, 16.33], [0.0, 11.08, 17.11], [5.76, 12.19, 17.89], [-0.0, 11.08, 19.45], [5.75, 12.18, 20.22], [5.75, 9.98, 21.02], [5.75, 12.17, 22.56], [5.74, 9.99, 23.36], [-0.02, 11.15, 24.28], [1.8, 5.34, 48.99], [1.8, 11.27, 49.18], [7.9, 9.24, 48.29], [3.37, 9.25, 48.29], [5.64, 5.33, 48.92], [3.76, 1.95, 48.63], [7.51, 1.95, 48.64], [3.65, 6.56, 47.91], [7.62, 6.56, 47.91], [1.8, 3.16, 47.71], [7.68, 12.64, 47.68], [3.59, 12.64, 47.68], [5.64, 10.54, 47.63], [5.64, 3.1, 47.56], [1.8, 9.84, 45.5], [1.8, 3.8, 45.33], [7.71, 5.98, 45.32], [3.56, 5.97, 45.32], [5.64, 9.89, 45.3], [3.79, 13.2, 45.03], [7.49, 13.2, 45.03], [3.63, 8.61, 44.44], [7.64, 8.62, 44.44], [1.8, 11.97, 44.17], [7.41, 2.54, 44.12], [3.86, 2.54, 44.13], [5.64, 4.71, 44.13], [5.64, 11.96, 43.92], [1.8, 5.32, 42.02], [1.8, 11.35, 41.82], [7.7, 9.18, 41.81], [3.57, 9.18, 41.81], [5.64, 5.32, 41.77], [3.8, 1.97, 41.51], [7.47, 1.97, 41.5], [3.63, 6.56, 40.92], [7.64, 6.56, 40.92], [1.8, 3.21, 40.65], [7.42, 12.64, 40.61], [3.86, 12.65, 40.61], [5.64, 10.47, 40.61], [5.64, 3.22, 40.4], [1.8, 9.86, 38.51], [1.8, 3.83, 38.3], [7.7, 6.0, 38.29], [3.57, 6.0, 38.3], [5.64, 9.86, 38.26], [3.8, -0.08, 37.99], [7.47, -0.08, 37.99], [3.63, 8.61, 37.41], [7.64, 8.62, 37.4], [1.8, 11.97, 37.14], [7.41, 2.54, 37.09], [3.86, 2.54, 37.1], [5.64, 4.71, 37.1], [5.64, 11.96, 36.89], [1.8, 5.32, 34.99], [1.8, 11.35, 34.78], [7.7, 9.18, 34.78], [3.57, 9.18, 34.78], [5.64, 5.32, 34.74], [3.8, 1.97, 34.48], [7.47, 1.97, 34.47], [3.63, 6.56, 33.89], [7.64, 6.56, 33.88], [1.8, 3.21, 33.62], [7.42, 12.64, 33.58], [3.86, 12.65, 33.58], [5.64, 10.47, 33.58], [5.64, 3.22, 33.36], [1.8, 9.86, 31.48], [1.8, 3.83, 31.26], [7.7, 6.0, 31.26], [3.57, 6.0, 31.26], [5.64, 9.86, 31.23], [3.8, -0.08, 30.96], [7.47, -0.08, 30.96], [3.63, 8.65, 30.4], [7.64, 8.65, 30.4], [1.8, 11.91, 30.08], [7.33, 2.64, 30.12], [3.94, 2.63, 30.12], [5.64, 4.91, 30.02], [5.64, 11.93, 29.96], [1.83, 5.8, 28.01], [1.8, 11.33, 27.69], [7.59, 9.23, 27.77], [3.7, 9.24, 27.77], [5.66, 5.66, 27.68], [3.73, 2.42, 27.5], [7.61, 2.43, 27.51], [3.68, 6.81, 26.68], [7.65, 6.8, 26.68], [1.84, 3.77, 26.44], [7.59, -0.13, 27.16], [3.68, -0.14, 27.15], [5.64, 11.35, 27.59], [5.67, 3.48, 26.43]], "largest_force_eV_per_A": 0.02}, "notes_on_the_results": {"warnings": ["The slab of Cd₂GeAs₄ carries a field, by which its levels are put 0.16 eV lower at the interface than in its middle. The values are less sure for that.", "Alone, the slab of Cd₂GeAs₄ has states deep in its gap, as a face that isn't fully reconstructed does. Its bare levels, the dipole and the work may therefore be far from a real surface's, and so may the line-up where the crystals hardly bond.", "The joined cell has rearranged, moving an atom of As in Cd₂GeAs₄ by 1.4 Å, and another search could end elsewhere.", "Alone, the slab of Cd₂GeAs₄ has rearranged, moving an atom of As by 1.4 Å, much as in the joined cell. Its bare levels are that slab's, and the work is measured against it.", "The comparison with measurements had no search of the whole zone, and took every spin–orbit shift from r²SCAN, so it doesn't test how the edges of Cd₂GeAs₄ are found here."]}, "run_times": ["structure search with the learned potential PET-MAD and D3 (242 atoms): 657 s on 16 vCPUs (AMD EPYC).", "r²SCAN+rVV10 potentials and edges of a bulk crystal in our DFT code, 2 runs (3 to 28 atoms): 9 to 20 s each on 16 vCPUs (AMD EPYC, Intel Xeon).", "HSE06 band edges of a bulk crystal in our DFT code (3 atoms): 5 s on 16 vCPUs (Intel Xeon).", "HSE06 band edges of a bulk crystal in our DFT code (28 atoms): 53 s on 60 vCPUs (AMD EPYC).", "r²SCAN+rVV10 relaxation of a slab in our DFT code, 4 runs (98 to 242 atoms): 142 to 3,875 s each on 16 vCPUs (AMD EPYC, Intel Xeon).", "r²SCAN+rVV10 single point of a slab in our DFT code (242 atoms): 360 s on 60 vCPUs (AMD EPYC).", "r²SCAN+rVV10 single point of a slab in our DFT code, 2 runs (98 to 144 atoms): 104 to 164 s each on 16 vCPUs (AMD EPYC, Intel Xeon).", "HSE06 band edges of CaF₂, at listed points and over the zone, in our DFT code (3 atoms): 7 s on 16 vCPUs (AMD EPYC).", "HSE06 band edges of Cd₂GeAs₄, at listed points and over the zone, in our DFT code (28 atoms): 30 s on 16 vCPUs (AMD EPYC)."]}